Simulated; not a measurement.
{"series": "The (100) films of NbAs (TaAs type)", "what_changes": "the thickness", "about": "These values are gathered from the members' own records, and the series may have further members that aren't given here. A pair of members is compared in the methods that have both. The methods disagree on it if two put it in opposite orders, each by more than any stated margin, and it's otherwise too close to tell if one is within that margin. Signs are counted likewise. A percentage is null where the mean size is within the margin. Agreement between methods doesn't show that they're right.", "quantities": [{"quantity": "the ballistic conductance per area along [010], in 1/(fΩ m²)", "methods_and_checks": [{"for": ["0.52 nm, of Nb6As6"], "about": "Plane-wave DFT in VASP, for perfect, free-standing cuts through the crystal, relaxed in r²SCAN in their shortest repeat, and scaled to each other method's lattice. Sizes are nominal. The ballistic conductance counts the open channels at 300 K, and isn't a resistivity. It hasn't been checked against measurements."}, {"for": ["0.69 nm, of Nb8As8", "1.21 nm, of Nb14As14", "1.73 nm, of Nb20As20"], "about": "Plane-wave DFT in VASP, for perfect, free-standing cuts through the crystal, relaxed in r²SCAN in their shortest repeat, and scaled to each other method's lattice. PBEsol+SOC has spin–orbit coupling. Sizes are nominal. The ballistic conductance counts the open channels at 300 K, and isn't a resistivity. It hasn't been checked against measurements."}], "members": [{"member": "0.52 nm, of Nb6As6", "note": "It has moments in r²SCAN, unlike the bulk in these runs. r²SCAN tends to overestimate a metal's moments, so they may be too large or spurious. In RPBE the conductance changes by over half within 0.1 eV of the chemical potential, so a small error in the levels would move it much.", "r²SCAN": 0.363, "PBEsol": 0.454, "RPBE": 0.324}, {"member": "0.69 nm, of Nb8As8", "note": "It has moments in r²SCAN, unlike the bulk in these runs. r²SCAN tends to overestimate a metal's moments, so they may be too large or spurious. The methods differ by over half on the largest moment, which is part of their spread. In r²SCAN two starts ended in different states of the spins, and this is the lowest that we found.", "r²SCAN": 0.417, "PBEsol": 0.497, "RPBE": 0.465, "PBEsol+SOC": 0.461}, {"member": "1.21 nm, of Nb14As14", "note": "It has moments in r²SCAN, unlike the bulk in these runs. r²SCAN tends to overestimate a metal's moments, so they may be too large or spurious. The methods differ by over half on the largest moment, which is part of their spread. In r²SCAN and RPBE the conductance changes by over half within 0.1 eV of the chemical potential, so a small error in the levels would move it much.", "r²SCAN": 0.19, "PBEsol": 0.278, "RPBE": 0.214, "PBEsol+SOC": 0.256}, {"member": "1.73 nm, of Nb20As20", "note": "It has moments in r²SCAN, unlike the bulk in these runs. r²SCAN tends to overestimate a metal's moments, so they may be too large or spurious. The methods differ by over half on the largest moment, which is part of their spread. In PBEsol, RPBE and PBEsol+SOC the conductance changes by over half within 0.1 eV of the chemical potential, so a small error in the levels would move it much.", "r²SCAN": 0.141, "PBEsol": 0.186, "RPBE": 0.153, "PBEsol+SOC": 0.179}], "agreement": {"margin": 0.001, "all methods": {"on_each_member's_sign": {"agree": 4, "disagree": 0}, "on_each_pair's_order": {"agree": 6, "disagree": 0}}, "PBEsol against r²SCAN": {"on_each_member's_sign": {"agree": 4, "disagree": 0}, "on_each_pair's_order": {"agree": 6, "disagree": 0}, "mean_difference": 0.076, "mean_absolute_difference_as_percent_of_the_mean_size": 27.4, "mean_absolute_difference_in_changes_between_members_as_percent_of_their_mean_size": 14.6}, "RPBE against r²SCAN": {"on_each_member's_sign": {"agree": 4, "disagree": 0}, "on_each_pair's_order": {"agree": 6, "disagree": 0}, "mean_difference": 0.0113, "mean_absolute_difference_as_percent_of_the_mean_size": 11.1, "mean_absolute_difference_in_changes_between_members_as_percent_of_their_mean_size": 27.3}, "PBEsol+SOC against r²SCAN": {"on_each_member's_sign": {"agree": 3, "disagree": 0}, "on_each_pair's_order": {"agree": 3, "disagree": 0}, "mean_difference": 0.0493, "mean_absolute_difference_as_percent_of_the_mean_size": 19.8, "mean_absolute_difference_in_changes_between_members_as_percent_of_their_mean_size": 10.1}}}, {"quantity": "the ballistic conductance per area along [001], in 1/(fΩ m²)", "methods_and_checks": [{"for": ["0.52 nm, of Nb6As6"], "about": "Plane-wave DFT in VASP, for perfect, free-standing cuts through the crystal, relaxed in r²SCAN in their shortest repeat, and scaled to each other method's lattice. Sizes are nominal. The ballistic conductance counts the open channels at 300 K, and isn't a resistivity. It hasn't been checked against measurements."}, {"for": ["0.69 nm, of Nb8As8", "1.21 nm, of Nb14As14", "1.73 nm, of Nb20As20"], "about": "Plane-wave DFT in VASP, for perfect, free-standing cuts through the crystal, relaxed in r²SCAN in their shortest repeat, and scaled to each other method's lattice. PBEsol+SOC has spin–orbit coupling. Sizes are nominal. The ballistic conductance counts the open channels at 300 K, and isn't a resistivity. It hasn't been checked against measurements."}], "members": [{"member": "0.52 nm, of Nb6As6", "note": "It has moments in r²SCAN, unlike the bulk in these runs. r²SCAN tends to overestimate a metal's moments, so they may be too large or spurious. In RPBE the conductance changes by over half within 0.1 eV of the chemical potential, so a small error in the levels would move it much.", "r²SCAN": 0.159, "PBEsol": 0.283, "RPBE": 0.229}, {"member": "0.69 nm, of Nb8As8", "note": "It has moments in r²SCAN, unlike the bulk in these runs. r²SCAN tends to overestimate a metal's moments, so they may be too large or spurious. The methods differ by over half on the largest moment, which is part of their spread. In r²SCAN two starts ended in different states of the spins, and this is the lowest that we found.", "r²SCAN": 0.199, "PBEsol": 0.252, "RPBE": 0.228, "PBEsol+SOC": 0.229}, {"member": "1.21 nm, of Nb14As14", "note": "It has moments in r²SCAN, unlike the bulk in these runs. r²SCAN tends to overestimate a metal's moments, so they may be too large or spurious. The methods differ by over half on the largest moment, which is part of their spread. In r²SCAN and RPBE the conductance changes by over half within 0.1 eV of the chemical potential, so a small error in the levels would move it much.", "r²SCAN": 0.0936, "PBEsol": 0.142, "RPBE": 0.108, "PBEsol+SOC": 0.131}, {"member": "1.73 nm, of Nb20As20", "note": "It has moments in r²SCAN, unlike the bulk in these runs. r²SCAN tends to overestimate a metal's moments, so they may be too large or spurious. The methods differ by over half on the largest moment, which is part of their spread. In PBEsol, RPBE and PBEsol+SOC the conductance changes by over half within 0.1 eV of the chemical potential, so a small error in the levels would move it much.", "r²SCAN": 0.0984, "PBEsol": 0.112, "RPBE": 0.103, "PBEsol+SOC": 0.105}], "agreement": {"margin": 0.0006, "all methods": {"on_each_member's_sign": {"agree": 4, "disagree": 0}, "on_each_pair's_order": {"agree": 4, "disagree": 2}}, "PBEsol against r²SCAN": {"on_each_member's_sign": {"agree": 4, "disagree": 0}, "on_each_pair's_order": {"agree": 4, "disagree": 2}, "mean_difference": 0.0597, "mean_absolute_difference_as_percent_of_the_mean_size": 43.5, "mean_absolute_difference_in_changes_between_members_as_percent_of_their_mean_size": 89.1}, "RPBE against r²SCAN": {"on_each_member's_sign": {"agree": 4, "disagree": 0}, "on_each_pair's_order": {"agree": 4, "disagree": 2}, "mean_difference": 0.0295, "mean_absolute_difference_as_percent_of_the_mean_size": 21.5, "mean_absolute_difference_in_changes_between_members_as_percent_of_their_mean_size": 55.9}, "PBEsol+SOC against r²SCAN": {"on_each_member's_sign": {"agree": 3, "disagree": 0}, "on_each_pair's_order": {"agree": 2, "disagree": 1}, "mean_difference": 0.0247, "mean_absolute_difference_as_percent_of_the_mean_size": 18.9, "mean_absolute_difference_in_changes_between_members_as_percent_of_their_mean_size": 29.2}}}, {"quantity": "the excess energy over the bulk and any surplus element, for the nominal surface, as a mean of both faces, in J/m²", "methods_and_checks": [{"for": ["0.52 nm, of Nb6As6"], "about": "Plane-wave DFT in VASP, for perfect, free-standing cuts through the crystal, relaxed in r²SCAN in their shortest repeat, and scaled to each other method's lattice. Sizes are nominal. The ballistic conductance counts the open channels at 300 K, and isn't a resistivity. It hasn't been checked against measurements."}, {"for": ["0.69 nm, of Nb8As8", "1.21 nm, of Nb14As14", "1.73 nm, of Nb20As20"], "about": "Plane-wave DFT in VASP, for perfect, free-standing cuts through the crystal, relaxed in r²SCAN in their shortest repeat, and scaled to each other method's lattice. PBEsol+SOC has spin–orbit coupling. Sizes are nominal. The ballistic conductance counts the open channels at 300 K, and isn't a resistivity. It hasn't been checked against measurements."}], "members": [{"member": "0.52 nm, of Nb6As6", "note": "It has moments in r²SCAN, unlike the bulk in these runs. r²SCAN tends to overestimate a metal's moments, so they may be too large or spurious. In RPBE the conductance changes by over half within 0.1 eV of the chemical potential, so a small error in the levels would move it much.", "r²SCAN": 2.39, "PBEsol": 2.55, "RPBE": 2.05}, {"member": "0.69 nm, of Nb8As8", "note": "It has moments in r²SCAN, unlike the bulk in these runs. r²SCAN tends to overestimate a metal's moments, so they may be too large or spurious. The methods differ by over half on the largest moment, which is part of their spread. In r²SCAN two starts ended in different states of the spins, and this is the lowest that we found.", "r²SCAN": 2.29, "PBEsol": 2.45, "RPBE": 1.95}, {"member": "1.21 nm, of Nb14As14", "note": "It has moments in r²SCAN, unlike the bulk in these runs. r²SCAN tends to overestimate a metal's moments, so they may be too large or spurious. The methods differ by over half on the largest moment, which is part of their spread. In r²SCAN and RPBE the conductance changes by over half within 0.1 eV of the chemical potential, so a small error in the levels would move it much.", "r²SCAN": 2.37, "PBEsol": 2.54, "RPBE": 2.03}, {"member": "1.73 nm, of Nb20As20", "note": "It has moments in r²SCAN, unlike the bulk in these runs. r²SCAN tends to overestimate a metal's moments, so they may be too large or spurious. The methods differ by over half on the largest moment, which is part of their spread. In PBEsol, RPBE and PBEsol+SOC the conductance changes by over half within 0.1 eV of the chemical potential, so a small error in the levels would move it much.", "r²SCAN": 2.36, "PBEsol": 2.53, "RPBE": 2.02}], "agreement": {"margin": 0.03, "all methods": {"on_each_member's_sign": {"agree": 4, "disagree": 0}, "on_each_pair's_order": {"agree": 3, "disagree": 0, "too_close_to_tell": 3}}, "PBEsol against r²SCAN": {"on_each_member's_sign": {"agree": 4, "disagree": 0}, "on_each_pair's_order": {"agree": 3, "disagree": 0, "too_close_to_tell": 3}, "mean_difference": 0.165, "mean_absolute_difference_as_percent_of_the_mean_size": 7.0, "mean_absolute_difference_in_changes_between_members_as_percent_of_their_mean_size": 12.9}, "RPBE against r²SCAN": {"on_each_member's_sign": {"agree": 4, "disagree": 0}, "on_each_pair's_order": {"agree": 3, "disagree": 0, "too_close_to_tell": 3}, "mean_difference": -0.34, "mean_absolute_difference_as_percent_of_the_mean_size": 14.5, "mean_absolute_difference_in_changes_between_members_as_percent_of_their_mean_size": 0.0}}}]}